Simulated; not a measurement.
{"formula": "Hf3Nb2Ge3", "space_group": "P6_3/mcm", "property": "Bader charges", "method": {"name": "r²SCAN, with Bader's analysis of the density", "program": "our DFT code", "known_error": "In our tests on over 100 crystals, our DFT code's and VASP's mean charges of an element differed by 0.01 e in the median, and by about 0.3 e at most, in perchlorates, where our DFT code's match a calculation with all the electrons."}, "notes": ["A Bader charge is not an oxidation state: in a salt it's usually smaller, and in an alloy it also counts how the atoms share the space.", "Our own script averages the atoms' charges, and gives any maximum of the density on a bond between two like atoms of a non-metal or metalloid to those atoms.", "Electrons between the atoms, as in an electride, count as an atom's unless the density has a maximum there.", "The values leave out spin–orbit coupling."], "values": {"mean_charges_e": {"Hf": 1.24, "Nb": 0.63, "Ge": -1.67}, "mean_basin_volumes_Å3": {"Hf": 16.6, "Nb": 15.5, "Ge": 21.4}}, "structure": {"cell": {"a": 7.873, "c": 5.397}, "sites": [["Hf", "6g", 0.2554, 0, 0.25], ["Nb", "4d", "1/3", "2/3", 0], ["Ge", "6g", 0.6101, 0, 0.25]], "relaxed_in": "r²SCAN", "starting_structure": "a guess, made by putting other elements into a known structure and scaling its cell"}, "ground_state": {"method": "r²SCAN", "program": "our DFT code", "energy_above_hull_meV_per_atom": 0, "magnetic_order": "none"}, "run_times": {"this_property": ["Our DFT code, r²SCAN single point with Bader charges (16 atoms, 441 k-points): 1.7 min on 4 vCPUs (Intel Xeon)."]}}